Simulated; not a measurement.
{"material": "Fm-3m LuN(100) on P4₂/nmc HfO₂(001)", "family": "junctions of semiconductors and insulators", "design": {"substrate": "HfO2 P4_2/nmc", "film": "LuN", "fit": 1}, "method": "One abrupt interface between two stoichiometric slabs in vacuum, at 0 K, with the film strained to the substrate. Indices are on the axes of each space group's standard setting. Each crystal was relaxed beforehand in r²SCAN+rVV10 in VASP. The learned potential PET-MAD ranked its faces and endings, and with D3 chose the arrangement, and but for magnetic metals and some other magnets set the film's thinning and inner displacements and each slab's far face, which DFT holds as they are. r²SCAN+rVV10 in our DFT code (PAW, 480 eV, dipole correction) relaxed up to 6 Å on each side of the interface, and the same atoms of each slab alone, for up to three pairs of endings. The values are those of the pair with the highest work of separation less the cost of its two cuts, which is the potential's less what the bare slabs gain in DFT. Band edges are those of the unstrained bulk crystals in HSE06, plus any spin–orbit shift from r²SCAN in VASP, lined up by the atoms' potentials in each slab's middle, and followed to the interface along any field there.", "check_against_measurements": {"summary": "The valence offsets were compared with published measurements on 103 pairs, whatever face was measured, and the conduction offsets on 40, many of them derived from measured gaps. They were 0.91 and 0.93 eV off (root mean square). Half of the valence offsets were within 0.38 eV, but 19 missed by over 1 eV, and the worst by 3.9 eV. Sorted afterwards, those with a face that is said to be made neutral by a partly filled plane, or with a warning of a field, did no better than predicting no change, and those with a gap of over 6 eV were about 1.2 eV off. The work and the dipole are unchecked. About a fifth of the library was added after this comparison: most of its magnets, ordered alloys and semimetals, every crystal of over 24 atoms, and those with Pr, Nd or a noble gas.", "properties": {"valence offset": {"bar": "missed, with a mean error in a change of 0.92 eV, against a bar of 0.35 and 1.76 for predicting no change", "least_change_taken_as_resolved": "0.95 eV"}, "conduction offset": {"bar": "missed, with a mean error in a change of 0.70 eV, against a bar of 0.35 and 1.42 for predicting no change", "least_change_taken_as_resolved": "0.95 eV"}}}, "known_limit": "Where our DFT code holds a lanthanide's 4f shell in the core, it uses pslibrary's PAW files with an added f projector. That projector was set by agreement with VASP, so a repeat in VASP isn't wholly independent.", "warnings": ["The 4f electrons of Lu are held in the core, as for a trivalent atom, by pslibrary's PAW files with an added f projector that was set by agreement with VASP.", "Nothing tests how far the two crystals would react in time, or whether this interface could be grown. Other faces, endings or oxygen contents can give very different values."], "caution": "Some of these results are doubtful; see the notes after them.", "substrate": {"formula": "HfO2", "space_group": "P4_2/nmc", "lattice_lengths_A": [3.564, 3.564, 5.152], "face": "(001)", "cells_in_the_ending": 1, "outer_planes_before_relaxing": "O, Hf at 1.0 Å, O at 2.1 Å, O at 2.6 Å", "on_the_relaxed_bare_face": "each element's outermost atom lies at a depth of 0.0 Å for O and 0.9 Å for Hf", "hse06_gap_eV": 6.3, "r2scan_rvv10_gap_without_spin_orbit_coupling_eV": 5.16, "spin_orbit_coupling_included": true, "bare_ionisation_energy_eV": 9.05, "bare_electron_affinity_eV": 2.75}, "film": {"formula": "LuN", "space_group": "Fm-3m", "lattice_lengths_A": [4.716, 4.716, 4.716], "face": "(100)", "cells_in_the_ending": 1, "outer_planes_before_relaxing": "LuN, LuN at 2.4 Å", "on_the_relaxed_bare_face": "each element's outermost atom lies at a depth of 0.0 Å for Lu and 0.0 Å for N", "note": "The lattice lengths are the unstrained crystal's, and the bare levels the strained film's.", "hse06_gap_eV": 1.06, "r2scan_rvv10_gap_without_spin_orbit_coupling_eV": 0.58, "spin_orbit_coupling_included": true, "bare_ionisation_energy_eV": 3.24, "bare_electron_affinity_eV": 2.17}, "fit": "5 cells of LuN(100) on 4 of HfO₂(001), with [031] along [100], in 50.8 Å² and 184 atoms; the film is strained by −4.4% and −4.4% in the plane and +1.4% along its normal", "values": {"valence_offset_eV": 3.2, "conduction_offset_eV": -2.04, "work_of_separation_J_per_m2": 1.71, "shortest_distance_across_A": 2.14, "interface_dipole_eV": -2.61, "alignment": "straddling (type I), with the lower conduction edge in LuN and the higher valence edge in LuN"}, "standard_errors": {}, "definitions": {"valence_offset_eV": "The film's valence edge less the substrate's.", "conduction_offset_eV": "The film's conduction edge less the substrate's.", "work_of_separation_J_per_m2": "The energy to part the interface into two relaxed slabs, with the film still strained.", "shortest_distance_across_A": "The shortest distance between an atom of the substrate and one of the film.", "interface_dipole_eV": "How far joining raises the film's levels against the substrate's, from where a common vacuum level puts them."}, "search": ["the learned potential PET-MAD, with D3's dispersion, relaxed 32 placings, and has a work of separation of 1.85 J/m² for this one", "HfO₂ ends, before relaxing and in one cell of its face, in O, Hf at 1.0 Å, O at 2.1 Å, O at 2.6 Å", "LuN ends, before relaxing and in one cell of its face, in LuN, LuN at 2.4 Å"], "other_endings": [], "bonding": "shortest distance across 2.14 Å (Lu–O, the film's atom first); contacts within 1.17 times their covalent radii and 0.7 Å of both atoms' shortest: Lu–O 9.8 per nm² at 2.14–2.35 Å, N–Hf 5.9 per nm² at 2.27–2.52 Å", "structure": {"cell_A": [[7.128, 0.0, 0.0], [0.0, 7.128, 0.0], [0.0, 0.0, 56.0]], "symbols": "O Hf O O Hf O O Hf O O Hf O O Hf O O Hf O O Hf O O Hf O O Hf O O Hf O O Hf O O Hf O O Hf O O Hf O O Hf O O Hf O O Hf O O Hf O O Hf O O Hf O O Hf O O Hf O O Hf O O Hf O O Hf O O Hf O O Hf O O Hf O Lu N Lu N Lu N Lu N Lu N Lu N Lu N Lu N Lu N Lu N Lu N Lu N Lu N Lu N Lu N Lu N Lu N Lu N Lu N Lu N Lu N Lu N Lu N Lu N Lu N Lu N Lu N Lu N Lu N Lu N Lu N Lu N Lu N Lu N Lu N Lu N Lu N Lu N Lu N Lu N Lu N Lu N Lu N Lu N Lu N Lu N Lu N Lu N Lu N Lu N", "substrate_atoms": 84, "positions_from_the_learned_potential_A": [[1.76, 0.01, 7.45], [1.76, 1.79, 8.4], [7.11, 1.79, 9.33], [1.76, 0.01, 10.06], [7.1, 0.0, 11.03], [7.12, 1.78, 12.03], [1.78, 0.0, 12.63], [1.78, 1.78, 13.64], [0.0, 1.78, 14.68], [1.78, 0.0, 15.18], [0.0, 0.0, 16.22], [0.0, 1.78, 17.26], [1.78, 0.0, 17.76], [1.78, 1.78, 18.8], [0.03, 1.84, 19.93], [1.87, 0.12, 20.23], [0.09, 0.05, 21.26], [6.99, 1.66, 22.63], [1.73, 7.0, 22.78], [1.93, 1.81, 23.76], [0.62, 0.71, 24.9], [1.76, 3.57, 7.45], [1.76, 5.35, 8.4], [7.11, 5.36, 9.33], [1.76, 3.57, 10.06], [7.1, 3.56, 11.03], [7.12, 5.35, 12.03], [1.78, 3.56, 12.63], [1.78, 5.35, 13.64], [0.0, 5.35, 14.68], [1.78, 3.56, 15.18], [0.0, 3.56, 16.22], [0.0, 5.35, 17.26], [1.78, 3.56, 17.76], [1.78, 5.35, 18.8], [7.11, 5.69, 19.76], [1.69, 3.82, 20.6], [7.06, 3.54, 21.65], [6.8, 5.5, 22.41], [1.35, 3.68, 23.31], [0.79, 5.66, 24.17], [6.43, 4.45, 24.95], [5.32, 0.01, 7.45], [5.32, 1.79, 8.4], [3.54, 1.79, 9.33], [5.33, 0.01, 10.06], [3.54, 0.0, 11.03], [3.56, 1.78, 12.03], [5.35, 0.0, 12.63], [5.35, 1.78, 13.64], [3.56, 1.78, 14.68], [5.35, 0.0, 15.18], [3.56, 0.0, 16.22], [3.56, 1.78, 17.26], [5.35, 0.0, 17.76], [5.35, 1.78, 18.8], [3.56, 2.14, 19.74], [5.26, 0.25, 20.59], [3.45, 7.0, 21.4], [3.27, 1.75, 22.24], [5.09, 6.89, 24.6], [5.65, 1.7, 24.48], [3.63, 2.38, 24.83], [5.32, 3.57, 7.45], [5.32, 5.35, 8.4], [3.54, 5.36, 9.33], [5.33, 3.57, 10.06], [3.54, 3.56, 11.03], [3.56, 5.35, 12.03], [5.35, 3.56, 12.63], [5.35, 5.35, 13.64], [3.56, 5.35, 14.68], [5.35, 3.56, 15.18], [3.56, 3.56, 16.22], [3.56, 5.35, 17.26], [5.35, 3.56, 17.76], [5.35, 5.35, 18.8], [3.58, 5.39, 19.88], [5.46, 3.74, 20.39], [3.67, 3.58, 21.33], [3.79, 5.35, 22.48], [5.15, 3.34, 23.04], [4.49, 4.89, 24.34], [2.58, 5.35, 24.97], [0.16, 6.09, 48.55], [6.58, 3.95, 48.53], [0.87, 1.1, 46.2], [0.16, 6.09, 46.21], [0.16, 6.09, 43.82], [5.15, 6.8, 43.82], [0.87, 1.1, 41.43], [0.16, 6.09, 41.43], [0.16, 6.09, 39.04], [0.87, 1.1, 39.04], [0.87, 1.1, 36.65], [0.16, 6.09, 36.65], [0.16, 6.09, 34.26], [0.87, 1.1, 34.26], [0.87, 1.1, 31.87], [0.16, 6.09, 31.87], [0.16, 6.08, 29.48], [0.84, 1.1, 29.51], [0.89, 1.06, 27.05], [0.17, 6.09, 27.24], [1.58, 3.24, 48.55], [0.87, 1.1, 48.53], [2.3, 5.37, 46.2], [1.58, 3.24, 46.21], [1.58, 3.24, 43.82], [6.57, 3.95, 43.82], [2.3, 5.37, 41.43], [1.58, 3.24, 41.43], [1.58, 3.24, 39.04], [2.3, 5.37, 39.04], [2.3, 5.37, 36.65], [1.58, 3.24, 36.65], [1.58, 3.24, 34.26], [2.3, 5.37, 34.26], [2.3, 5.37, 31.87], [1.58, 3.24, 31.87], [1.58, 3.23, 29.48], [2.31, 5.37, 29.53], [2.31, 5.37, 27.13], [1.56, 3.21, 27.23], [4.44, 4.66, 48.55], [3.72, 2.52, 48.53], [5.15, 6.8, 46.2], [4.44, 4.66, 46.21], [4.43, 4.66, 43.82], [2.3, 5.37, 43.82], [5.15, 6.8, 41.43], [4.43, 4.66, 41.43], [4.43, 4.66, 39.04], [5.15, 6.8, 39.04], [5.15, 6.8, 36.65], [4.43, 4.66, 36.65], [4.43, 4.66, 34.26], [5.15, 6.8, 34.26], [5.15, 6.8, 31.87], [4.43, 4.66, 31.87], [4.44, 4.66, 29.46], [5.16, 6.82, 29.47], [5.14, 6.8, 27.01], [4.45, 4.67, 27.1], [5.86, 1.81, 48.55], [5.15, 6.8, 48.53], [6.57, 3.95, 46.2], [5.86, 1.81, 46.21], [5.86, 1.81, 43.82], [3.72, 2.52, 43.82], [6.57, 3.95, 41.43], [5.86, 1.81, 41.43], [5.86, 1.81, 39.04], [6.57, 3.95, 39.04], [6.57, 3.95, 36.65], [5.86, 1.81, 36.65], [5.86, 1.81, 34.26], [6.57, 3.95, 34.26], [6.57, 3.95, 31.87], [5.86, 1.81, 31.87], [5.85, 1.81, 29.56], [6.56, 3.93, 29.5], [6.6, 3.97, 27.04], [5.83, 1.84, 26.61], [3.01, 0.38, 48.55], [2.3, 5.38, 48.53], [3.72, 2.52, 46.2], [3.01, 0.39, 46.21], [3.01, 0.38, 43.82], [0.87, 1.1, 43.82], [3.72, 2.52, 41.43], [3.01, 0.38, 41.43], [3.01, 0.38, 39.04], [3.72, 2.52, 39.04], [3.72, 2.52, 36.65], [3.01, 0.38, 36.65], [3.01, 0.38, 34.26], [3.72, 2.52, 34.26], [3.72, 2.52, 31.87], [3.01, 0.38, 31.87], [3.01, 0.39, 29.48], [3.74, 2.53, 29.5], [3.65, 2.52, 27.02], [3.02, 0.39, 27.27]], "relaxed_positions_A": [[1.76, 0.01, 7.45], [1.76, 1.79, 8.4], [7.11, 1.79, 9.33], [1.76, 0.01, 10.06], [7.1, 0.0, 11.03], [7.12, 1.78, 12.03], [1.78, 0.0, 12.63], [1.78, 1.78, 13.64], [0.0, 1.78, 14.68], [1.78, 0.0, 15.18], [0.0, 0.0, 16.22], [0.0, 1.78, 17.26], [1.78, 0.0, 17.76], [1.78, 1.78, 18.8], [0.01, 1.72, 19.85], [1.85, 0.04, 20.22], [0.09, 0.04, 21.25], [6.86, 1.71, 22.51], [1.72, 7.09, 22.76], [2.23, 1.76, 23.72], [0.7, 0.98, 24.84], [1.76, 3.57, 7.45], [1.76, 5.35, 8.4], [7.11, 5.36, 9.33], [1.76, 3.57, 10.06], [7.1, 3.56, 11.03], [7.12, 5.35, 12.03], [1.78, 3.56, 12.63], [1.78, 5.35, 13.64], [0.0, 5.35, 14.68], [1.78, 3.56, 15.18], [0.0, 3.56, 16.22], [0.0, 5.35, 17.26], [1.78, 3.56, 17.76], [1.78, 5.35, 18.8], [7.12, 5.54, 19.81], [1.67, 3.68, 20.39], [7.11, 3.6, 21.6], [6.94, 5.48, 22.46], [1.82, 3.43, 22.86], [0.62, 5.97, 24.36], [6.67, 4.12, 24.78], [5.32, 0.01, 7.45], [5.32, 1.79, 8.4], [3.54, 1.79, 9.33], [5.33, 0.01, 10.06], [3.54, 0.0, 11.03], [3.56, 1.78, 12.03], [5.35, 0.0, 12.63], [5.35, 1.78, 13.64], [3.56, 1.78, 14.68], [5.35, 0.0, 15.18], [3.56, 0.0, 16.22], [3.56, 1.78, 17.26], [5.35, 0.0, 17.76], [5.35, 1.78, 18.8], [3.56, 2.01, 19.78], [5.29, 0.06, 20.44], [3.49, 6.97, 21.34], [3.68, 1.58, 22.29], [5.48, 6.8, 24.56], [5.85, 1.94, 24.41], [3.82, 2.28, 24.84], [5.32, 3.57, 7.45], [5.32, 5.35, 8.4], [3.54, 5.36, 9.33], [5.33, 3.57, 10.06], [3.54, 3.56, 11.03], [3.56, 5.35, 12.03], [5.35, 3.56, 12.63], [5.35, 5.35, 13.64], [3.56, 5.35, 14.68], [5.35, 3.56, 15.18], [3.56, 3.56, 16.22], [3.56, 5.35, 17.26], [5.35, 3.56, 17.76], [5.35, 5.35, 18.8], [3.57, 5.28, 19.85], [5.45, 3.63, 20.4], [3.61, 3.54, 21.39], [3.81, 5.39, 22.44], [5.12, 3.47, 23.05], [4.53, 4.96, 24.37], [2.49, 5.43, 24.81], [0.28, 6.13, 48.46], [6.7, 3.99, 48.44], [0.99, 1.14, 46.11], [0.28, 6.13, 46.12], [0.28, 6.13, 43.74], [5.27, 6.84, 43.74], [0.99, 1.14, 41.35], [0.28, 6.13, 41.35], [0.28, 6.13, 38.96], [0.99, 1.14, 38.96], [0.99, 1.14, 36.57], [0.28, 6.13, 36.57], [0.28, 6.13, 34.18], [0.99, 1.14, 34.18], [0.99, 1.14, 31.79], [0.28, 6.13, 31.79], [0.28, 6.12, 29.36], [0.96, 1.13, 29.41], [1.01, 1.14, 26.98], [0.31, 6.11, 26.86], [1.7, 3.28, 48.46], [0.99, 1.14, 48.44], [2.42, 5.41, 46.11], [1.7, 3.28, 46.12], [1.7, 3.28, 43.74], [6.69, 3.99, 43.74], [2.42, 5.42, 41.35], [1.7, 3.28, 41.35], [1.7, 3.28, 38.96], [2.42, 5.42, 38.96], [2.42, 5.42, 36.57], [1.7, 3.28, 36.57], [1.7, 3.28, 34.18], [2.42, 5.42, 34.18], [2.42, 5.42, 31.79], [1.7, 3.28, 31.79], [1.7, 3.28, 29.38], [2.43, 5.41, 29.42], [2.44, 5.41, 26.97], [1.7, 3.26, 27.16], [4.56, 4.7, 48.46], [3.84, 2.57, 48.44], [5.27, 6.84, 46.11], [4.56, 4.7, 46.12], [4.55, 4.7, 43.74], [2.42, 5.42, 43.74], [5.27, 6.84, 41.35], [4.55, 4.7, 41.35], [4.55, 4.7, 38.96], [5.27, 6.84, 38.96], [5.27, 6.84, 36.57], [4.55, 4.7, 36.57], [4.55, 4.7, 34.18], [5.27, 6.84, 34.18], [5.27, 6.84, 31.79], [4.55, 4.7, 31.79], [4.56, 4.71, 29.43], [5.29, 6.84, 29.32], [5.25, 6.87, 26.9], [4.56, 4.73, 26.66], [5.98, 1.85, 48.46], [5.27, 6.84, 48.44], [6.69, 3.99, 46.11], [5.98, 1.85, 46.12], [5.98, 1.85, 43.74], [3.84, 2.56, 43.74], [6.69, 3.99, 41.35], [5.98, 1.85, 41.35], [5.98, 1.85, 38.96], [6.69, 3.99, 38.96], [6.69, 3.99, 36.57], [5.98, 1.85, 36.57], [5.98, 1.85, 34.18], [6.69, 3.99, 34.18], [6.69, 3.99, 31.79], [5.98, 1.85, 31.79], [5.98, 1.86, 29.43], [6.67, 3.99, 29.37], [6.72, 3.99, 26.92], [5.95, 1.87, 26.67], [3.13, 0.43, 48.46], [2.42, 5.42, 48.44], [3.84, 2.56, 46.11], [3.13, 0.43, 46.12], [3.13, 0.43, 43.74], [0.99, 1.14, 43.74], [3.84, 2.56, 41.35], [3.13, 0.43, 41.35], [3.13, 0.43, 38.96], [3.84, 2.56, 38.96], [3.84, 2.56, 36.57], [3.13, 0.43, 36.57], [3.13, 0.43, 34.18], [3.84, 2.56, 34.18], [3.84, 2.56, 31.79], [3.13, 0.43, 31.79], [3.13, 0.42, 29.38], [3.87, 2.58, 29.4], [3.79, 2.55, 26.97], [3.13, 0.42, 27.17]], "largest_force_eV_per_A": 0.03}, "notes_on_the_results": {"warnings": ["In the slab of LuN, the elements' potentials have shifted from the bulk's by amounts that differ by 0.42 eV, and their mean places its edges.", "The joined cell has rearranged, moving an atom of O in HfO₂ by 1.7 Å, and another search could end elsewhere."]}, "run_times": ["structure search with the learned potential PET-MAD and D3 (184 atoms): 499 s on 16 vCPUs (AMD EPYC).", "r²SCAN+rVV10 potentials and edges of a bulk crystal in our DFT code (6 atoms): 4 s on 16 vCPUs (AMD EPYC).", "HSE06 band edges of a bulk crystal in our DFT code (6 atoms): 7 s on 16 vCPUs (AMD EPYC).", "r²SCAN+rVV10 potentials and edges of a bulk crystal in our DFT code (2 atoms): 7 s on 16 vCPUs (AMD EPYC).", "HSE06 band edges of a bulk crystal in our DFT code (2 atoms): 9 s on 16 vCPUs (AMD EPYC).", "r²SCAN+rVV10 relaxation of a slab in our DFT code, 4 runs (100 to 184 atoms): 218 to 4,049 s each on 16 vCPUs (AMD EPYC, Intel Xeon).", "r²SCAN+rVV10 single point of a slab in our DFT code, 2 runs (100 to 184 atoms): 180 to 1,634 s each on 16 vCPUs (AMD EPYC).", "r²SCAN+rVV10 relaxation of a slab in our DFT code (84 atoms): 50 s on 16 vCPUs (AMD EPYC).", "r²SCAN+rVV10 single point of a slab in our DFT code (84 atoms): 119 s on 16 vCPUs (Intel Xeon)."]}